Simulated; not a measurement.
{"formula": "PdSc7Br12", "space_group": "R-3", "property": "magnetic ordering temperature, exchange couplings and magnons", "method": {"name": "r²SCAN+rVV10 fit to collinear orders' energies, with a classical Monte Carlo", "program": "The DFT code and UppASD 6.0.2", "known_error": "On insulators in our tests, it came within a quarter of the measured ordering temperature for 8 of 17, and was mostly too high."}, "notes": ["These values belong to the calculated collinear order, which may well not be the real one, and another order would have others.", "The couplings are from the energies of collinear orders, with the relaxed crystal held. 6 runs were made, in cells of up to 40 atoms. The k-meshes have 18 to 27 points.", "The Curie–Weiss temperature is much rougher than an ordering temperature, and can have the wrong sign where couplings compete.", "With the same couplings, quantum spins S would have mean-field and Curie–Weiss temperatures (S + 1)/S times as large as these classical ones.", "An element's sites are numbered as they come in the structure.", "The remaining notes are on the crystal's structure and ground state.", "Without a U, the gap in r²SCAN+rVV10 of a compound with moments on an open d shell can be several times too narrow.", "r²SCAN+rVV10 can choose the wrong magnetic order, or give one to a crystal that really has none."], "caution": "Some of these results are doubtful; see the notes after them.", "values": {"curie_temperature_K": null}, "structure": {"cell": {"a": 13.901, "c": 9.472}, "sites": [["Pd", "3a", 0, 0, 0], ["Sc", "3b", 0, 0, 0.5], ["Sc", "18f", 0.0468, 0.167, 0.8459], ["Br", "18f", 0.0215, 0.5862, 0.6605], ["Br", "18f", 0.0515, 0.1811, 0.3376]], "relaxed_in": "r²SCAN+rVV10", "starting_structure": "a guess, made by putting other elements into another crystal's structure, and relaxing or resizing it with learned potentials"}, "ground_state": {"method": "r²SCAN+rVV10", "program": "dft", "energy_above_hull_meV_per_atom": 12, "magnetic_order": "ferromagnetic", "kind_of_order_is_decided_in_this_method": false}, "notes_on_the_results": {"notes": ["The fit is too poor for any of the figures below to be given as a value. Such a misfit comes from couplings of more than two spins, from orbitals that are filled differently in different orders, or from longer couplings than could be fitted.", "They are fitted to E = −Σ J e·e over pairs of unit vectors, so a positive J favours parallel spins. There is 1 coupling, out to 8.6 Å, which takes in those of longer bonds. The fit misses the energies by 0.05 meV per spin, where those energies span 0.54 meV per spin. The spins are Sc1 1.0 μB, by the orders' net moments.", "The chief couplings in meV, each with the first atom's number of such neighbours: Sc1–Sc1 +0.09 (6 at 8.62 Å).", "All of one atom's couplings add up to: Sc1 +0.54 meV.", "In the model this order is stable against every small turn, so no spiral, canting or other order lies lower.", "In a classical Monte Carlo (UppASD) it orders at 1.5 K, against 2.1 K in mean field. The order's stiffness depends on distant couplings, which stand in for all longer ones, so the Monte Carlo's figure is rough. The Curie–Weiss temperature is +2.1 K for these classical spins.", "Magnons, by UppASD's linear spin-wave theory without anisotropy: their band is 2.2 meV wide, and the stiffness D of ħω = Dq² is 12 meV Å², the geometric mean of three principal values that run from 5.4 to 17. That is an exchange stiffness A of 0.01 pJ/m. But the long waves depend too much on distant couplings for that to be given as a value.", "The remaining notes are on the crystal's structure and ground state.", "The magnetic order is undecided, since the lowest states are too close to rank with confidence. The spins lie 8.6 Å or more apart and hardly couple, so they would be paramagnetic at all but the lowest temperatures."]}, "run_times": {"this_property": ["r²SCAN+rVV10 single point, 6 runs (40 atoms, spin-polarised): from 16 s (3×3×3 k-mesh) to 52 s (18 k-points) on 16 vCPUs, summing to 3.4 min.", "UppASD, classical Heisenberg Monte Carlo temperature scan with the model's ground state and spin waves (1 spin and 3 couplings per cell, supercells of some thousands of spins): 20 s on 16 vCPUs (AMD EPYC).", "Together these used 59 vCPU-minutes."]}}